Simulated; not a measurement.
{"formula": "KGdTe2O8", "space_group": "Cmcm", "property": "magnetic ground state among collinear orders", "method": {"name": "r²SCAN", "program": "dft", "known_error": "On compounds whose moments are Gd's in our tests, it told rightly whether a magnet has a net moment or is an antiferromagnet in 74 of 88, and gave a net moment to 14 of the 68 antiferromagnets. Its competing phases and elements may have used any of our builds. Put on one zero, their energies agreed within 0.13 meV per atom in nine of ten, but about one magnetic run in fifty ended in another state."}, "notes": ["The moments are spins alone, and a site's is that within a sphere whose radius is about 0.4 of its atom's shortest bond.", "The values with spin–orbit coupling rest on a further run, with no atom moved and the spins started along c. All the others leave it out.", "The gap in r²SCAN is typically 20 to 30% too narrow, by our tests."], "caution": "Some of these results are doubtful; see the notes after them.", "structure": {"cell": {"a": 8.385, "b": 10.349, "c": 7.434}, "sites": [["K", "4c", 0, 0.1731, 0.25], ["Gd", "4c", 0, 0.7727, 0.25], ["Te", "8e", 0.3124, 0, 0], ["O", "8f", 0, 0.383, 0.0374], ["O", "8g", 0.1735, 0.5705, 0.25], ["O", "16h", 0.172, 0.1285, 0.5597]], "relaxed_in": "r²SCAN", "starting_structure": "a guess, made by putting other elements into another crystal's structure, and relaxing or resizing it with learned potentials"}, "values": {"magnetic_order": "ferromagnetic", "kind_of_order_is_decided_in_this_method": false, "net_moment_μB_per_formula_unit": 7.0, "magnetisation_T": 0.51, "site_moments_μB": {"Gd": 6.85}, "with_spin_orbit": {"sizes_of_spin_moments_μB": {"Gd": 6.83}, "net_spin_moment_μB_per_formula_unit": 6.97}, "without_it_on_the_same_k_points": {"sizes_of_spin_moments_μB": {"Gd": 6.85}, "net_spin_moment_μB_per_formula_unit": 7.0}}, "ground_state": {"method": "r²SCAN", "program": "dft", "energy_above_hull_meV_per_atom": 0}, "notes_on_the_results": {"notes": ["The lowest orders that were compared lie within 1 meV per magnetic atom of each other, so in this method the crystal would order only below about 10 K, if at all, unless other pairs of spins couple more strongly.", "The magnetic order is undecided, since the lowest states are too close to rank with confidence. One of them has opposed spins and no net moment, and the values are for another.", "This is the lowest state found from nine collinear starts. The gap depends on the order: in r²SCAN and on the same k-points, another state, with opposed spins and no net moment, has a gap that is 0.06 eV wider."]}}